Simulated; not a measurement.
{"property": "local vibrational modes of a defect", "host": "silicon", "formula": "Si", "defect": "Au on a site of Si paired with an interstitial O", "symbol": "Au_Si–O_i", "charge": "-1", "space_group_of_the_host": "Fd-3m", "series": ["Local modes of an interstitial O paired with another defect, in silicon", "Local modes of Au_Si–O_i in silicon, by charge", "Local modes of Au_Si–O_i(-1) across hosts"], "method": "Every value is calculated by DFT, and not measured, in the plane-wave PAW program VASP 6.6.1, and is in the meta-GGA r²SCAN unless it's under another method's name. The cell has 216 sites, on the lattice of r²SCAN in our DFT code, with one mean-value k-point, a cutoff of 500 eV and the PAW files Au_sv_GW, O_GW_new and Si. Its charge has a uniform background, and its forces no correction for that. Each run began with a rough one in PBEsol, from neutral atoms, whose mismatch in charge can set off a BRMIX warning there. The form and spin that it starts from were the lowest at this charge in HSE06, in a search of many sites, shapes and spins in our DFT code, on an earlier build, in which this charge is stable for some Fermi levels. That leaves out states whose carrier spreads into the host's bands. Such a search misses a lower form in about 4% of cases. r²SCAN relaxed that start, and moved the light atom (O#1) by ±0.02 Å along three axes. The other force constants began as the perfect supercell's in r²SCAN, with guessed springs for new bonds. Those that a local mode needs were then calculated, by further moves along it, until at least 95% of it lay along calculated moves. That analysis is by our own code. To compare methods, r²SCAN, the screened hybrid HSE06 and the GGAs PBEsol and RPBE were each set to relax the defect in a cell of 64 sites with one k-point, and to move it there along the highest of those modes, up to three (only the highest of a degenerate set), allowing for a small change in their shape. All keep that one lattice. Each method's own would change its values. There is no dispersion term, spin–orbit coupling, temperature or zero-point expansion of the lattice.", "lab_check": "For modes of heavier atoms, r²SCAN passed a check against 45 measured lines in semiconductors, with none in an oxide. It found no mode for one. Its harmonic values of the rest were 2.0% off on average and 9% at worst, and its changes between defects in one host were 8% off, with the right sign in 269 of the 270 that were over 3%. HSE06 was about 2% off, and PBEsol and RPBE 3 to 4% too low. Over both H and heavier atoms, 45 isotope shifts were 4.6% off. Most of the measured lines were read in abstracts, reviews and tables, and no mode in a gap of the host's bands was among them.", "known_error": "In four defects in silicon, a 2×2×2 k-mesh changed the local modes in this cell by at most 1.3%. But it changed the two of H beside Pt by 6% and 25%, and H beside Ag didn't converge on it, so a defect with a deep level and a soft bond can be much further off. Harder PAW files at 950 eV changed 115 defects' modes by 0.5% on average and 7% at most. Moving every atom changed three defects' by at most 0.2%. A mode near a band's edge can count as local in one cell and not in another, and one can be missed if it's weakly localised, above all in a gap, or if it lies mostly on a displaced neighbour. Under 1,000 cm⁻¹ HSE06's values, which come from its forces, are now and then rough. ", "definitions": "A local mode here lies outside the perfect crystal's phonon bands (over 1% above their top, or in a gap and 2.5% clear of them), and has at least 30% of its kinetic energy on the light atoms and their neighbours. The defect's other atoms may have modes of their own, which are given apart, and only where they were calculated and lie over 2% above the bands. The point group is that of the atoms within about 3 Å of the defect, to 0.05 Å. Modes that it makes degenerate are given as one, at their mean, since the cell's shape and its k-points can split them, and can lower the point group too. Wavenumbers are harmonic unless they're called anharmonic, and are for each element's commonest isotope. Whether a mode shows in infrared absorption or Raman scattering isn't calculated. A light atom's force constants and own wavenumbers are with every other atom held, along its three principal axes, and aren't lines of a spectrum. Its quartiles are those of the wavenumbers among which its kinetic energy along that axis is shared once all atoms move. Inside the host's bands these are rough, since they rest mostly on the perfect crystal's force constants, and are no sharp lines. A small v is a vacancy.", "structure_in_r²SCAN": {"shape": "One Au lies on a 4-fold site of Si, with 4 Si at 2.36 to 2.39 Å and 1 O at 2.88 Å. One O lies between the sites, with 2 Si at 1.62 Å. Those two atoms are 2.88 Å apart. Of the host's other atoms, these have drawn apart: Si–Si from 2.36 to 3.22 Å.", "point_group": "Cs", "atoms_Å": {"O#1": "0.000 0.000 0.000", "Si#2": "-0.854 0.831 1.099", "Si#3": "0.995 -1.009 -0.795", "Au#4": "-2.000 1.974 -0.650"}, "largest_force_left_eV/Å": 0.005}, "electrons_in_r²SCAN": {"net_spin_μB": 0, "least_gap_within_one_spin_at_the_k_point_eV": 0.55, "energies_of_other_net_spins_above_it_unrelaxed_with_64_sites_and_one_k_point_eV": {"2 μB": 0.47}}, "top_of_the_host's_phonon_bands_in_r²SCAN": "519 cm⁻¹, from the force constants of a perfect cell of 216 sites.", "local_modes": [{"r²SCAN_wavenumber_cm⁻¹": 1097, "degeneracy": 1, "lies": "111% above the host's phonon bands", "motion": "O#1 moves to and fro between Si#2 and Si#3, lengthening one distance as it shortens the other: an asymmetric stretch.", "shares_of_its_kinetic_energy": {"O#1": 0.8, "Si#2": 0.1, "Si#3": 0.1}, "moves_for_a_longest_of_1": {"O#1": "0.57 -0.57 -0.59", "Si#2": "-0.13 0.13 0.19", "Si#3": "-0.16 0.16 0.13"}, "changes_of_bonds_with_those_moves": {"O#1–Si#2": 1.26, "O#1–Si#3": -1.25}, "direction_of_O#1's_move": "1° from a ⟨111⟩ direction", "isotopes_in_r²SCAN": [{"change": "¹⁸O in place of ¹⁶O at O#1", "wavenumber_cm⁻¹": 1047, "shift_cm⁻¹": -50.2}], "by_method_with_64_sites_and_one_k_point_cm⁻¹": {"r²SCAN": 1101, "HSE06": 1104, "PBEsol": 1062, "RPBE": 1056}, "methods'_range_as_%_of_their_mean": 4.4}, {"r²SCAN_wavenumber_cm⁻¹": 602, "degeneracy": 1, "lies": "16% above the host's phonon bands", "motion": "It's mostly a motion of other atoms, with under a tenth of its kinetic energy on O#1.", "shares_of_its_kinetic_energy": {"Si#3": 0.5, "Si#2": 0.44, "O#1": 0.02}, "moves_for_a_longest_of_1": {"O#1": "-0.09 0.12 -0.24", "Si#2": "-0.47 0.44 0.68", "Si#3": "0.62 -0.62 -0.49"}, "changes_of_bonds_with_those_moves": {"O#1–Si#2": 0.99, "O#1–Si#3": 1.01}, "isotopes_in_r²SCAN": [{"change": "¹⁸O in place of ¹⁶O at O#1", "wavenumber_cm⁻¹": 601, "shift_cm⁻¹": -0.7}], "by_method_with_64_sites_and_one_k_point_cm⁻¹": {"r²SCAN": 605, "HSE06": 609, "PBEsol": 580, "RPBE": 577}, "methods'_range_as_%_of_their_mean": 5.4}], "light_atoms_in_r²SCAN": [{"atom": "O#1", "neighbours_Å": {"Si#2": 1.621, "Si#3": 1.624}, "angle_between_them_°": 167, "principal_axes": [{"axis": "-0.57 0.57 0.59", "force_constant_eV/Å²": 57.5, "own_wavenumber_cm⁻¹": 989, "quartiles_cm⁻¹": [1100, 1100, 1100]}, {"axis": "0.38 -0.46 0.80", "force_constant_eV/Å²": 2.33, "own_wavenumber_cm⁻¹": 199, "quartiles_cm⁻¹": [120, 170, 210]}, {"axis": "0.73 0.69 0.04", "force_constant_eV/Å²": 1.31, "own_wavenumber_cm⁻¹": 149, "quartiles_cm⁻¹": [70, 70, 190]}]}], "bonds_by_method_with_64_sites_and_one_k_point_Å": {"mean from O#1 to Si#2 and Si#3": {"r²SCAN": 1.621, "HSE06": 1.619, "PBEsol": 1.633, "RPBE": 1.637}}, "host_crystal": {"primitive_cell_Å": ["0.0000 2.7221 -2.7221", "-2.7221 -2.7221 0.0000", "0.0000 2.7221 2.7221"], "supercell_matrices": {"216 sites": [[-3, -6, -3], [-3, 0, 3], [-3, 0, -3]], "64 sites": [[-2, -4, -2], [-2, 0, 2], [-2, 0, -2]]}}, "run_times": ["r²SCAN relaxation, force constants and local modes, in VASP, in the main cell (217 atoms): 4,378 s on 32 vCPUs (Intel Xeon).", "r²SCAN relaxation and displacements, in VASP, in the small cell (65 atoms): 633 s on 16 vCPUs (AMD EPYC).", "HSE06 relaxation and displacements, in VASP, in the small cell (65 atoms): 916 s on 16 vCPUs (Intel Xeon).", "PBEsol relaxation and displacements, in VASP, in the small cell (65 atoms): 155 s on 16 vCPUs (Intel Xeon).", "RPBE relaxation and displacements, in VASP, in the small cell (65 atoms): 241 s on 16 vCPUs (AMD EPYC).", "r²SCAN single point at another spin, in VASP, in the small cell (65 atoms): 111 s on 16 vCPUs (AMD EPYC)."]}